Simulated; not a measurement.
{"formula": "La2ScTaO7", "space_group": "Imma", "property": "infrared spectrum", "method": {"name": "r²SCAN, from the harmonic vibrations at Γ and the Born charges", "program": "dft", "known_error": "In our tests of r²SCAN on 200 measured infrared and Raman lines of 41 crystals, half of the frequencies were within 1.6% and nine in ten within 7%, soft ones worst, but no intensity was compared with a measurement."}, "notes": ["By symmetry, the optical modes are 6Ag + 3B1g + 6B2g + 6B3g, seen in Raman spectra alone; 13B1u + 11B2u + 11B3u, seen in infrared spectra alone; and 7Au, seen in neither.", "Only a few kinds of bond are examined in naming a mode's motion, so it may also stretch others.", "The lines are at their harmonic, transverse frequencies. Stability away from Γ wasn't calculated. Intensities are areas, averaged over directions and for a mole of the formula as it's written. A relative one has the largest as 100, and is null where symmetry forbids the line. Brackets give the direction of the field that is absorbed. Only the main shares of the kinetic energy are given.", "The values leave out spin–orbit coupling.", "The remaining notes are on the crystal's structure and ground state.", "In a wide-gap oxide of Ti, V, Nb, Ta, Mo or W, the gap in r²SCAN is typically 0 to 15% below the measured edge of absorption, by our tests."], "caution": "Some of these results are doubtful; see the notes after them.", "structure": {"cell": {"a": 7.511, "b": 7.59, "c": 10.667}, "sites": [["La", "4a", 0, 0, 0], ["La", "4c", 0.25, 0.25, 0.25], ["Sc", "4d", 0.25, 0.25, 0.75], ["Ta", "4b", 0, 0, 0.5], ["O", "4e", 0, 0.25, 0.1281], ["O", "4e", 0, 0.25, 0.4371], ["O", "4e", 0, 0.25, 0.8415], ["O", "16j", 0.1931, 0.0375, 0.624]], "relaxed_in": "r²SCAN", "starting_structure": "a guess, made by putting other elements into another crystal's structure, and relaxing or resizing it with learned potentials"}, "values": {"infrared_active_lines": 35, "strongest_line_cm-1": 329, "its_intensity_km_per_mol": 1933, "total_intensity_km_per_mol": 13710, "highest_polar_longitudinal_frequency_cm-1": 688, "lines": [{"frequency_cm-1": 39, "symmetry": "B3u (∥ a)", "relative_intensity": 0, "raman_active": false, "kinetic_energy": "La 99%"}, {"frequency_cm-1": 48, "symmetry": "B2u (∥ b)", "relative_intensity": 0, "raman_active": false, "kinetic_energy": "La 92%"}, {"frequency_cm-1": 50, "symmetry": "Au", "relative_intensity": null, "raman_active": false, "kinetic_energy": "La 99%"}, {"frequency_cm-1": 70, "symmetry": "B2u (∥ b)", "relative_intensity": 2, "raman_active": false, "kinetic_energy": "Ta 61%, La 37%"}, {"frequency_cm-1": 83, "symmetry": "Au", "relative_intensity": null, "raman_active": false, "kinetic_energy": "La 71%, Ta 28%"}, {"frequency_cm-1": 84, "symmetry": "B1u (∥ c)", "relative_intensity": 0, "raman_active": false, "kinetic_energy": "La 72%, Ta 21%"}, {"frequency_cm-1": 97, "symmetry": "B2u (∥ b)", "relative_intensity": 14, "raman_active": false, "kinetic_energy": "Ta 61%, La 18%"}, {"frequency_cm-1": 98, "symmetry": "B1u (∥ c)", "relative_intensity": 8, "raman_active": false, "kinetic_energy": "La 62%, Ta 21%"}, {"frequency_cm-1": 103, "symmetry": "B3u (∥ a)", "relative_intensity": 7, "raman_active": false, "kinetic_energy": "La 47%, Ta 21%, O 17%"}, {"frequency_cm-1": 121, "symmetry": "B3u (∥ a)", "relative_intensity": 29, "raman_active": false, "kinetic_energy": "La 70%, O 20%"}, {"frequency_cm-1": 134, "symmetry": "B1u (∥ c)", "relative_intensity": 13, "raman_active": false, "kinetic_energy": "La 84%"}, {"frequency_cm-1": 139, "symmetry": "Au", "relative_intensity": null, "raman_active": false, "kinetic_energy": "Ta 52%, La 23%, O 15%"}, {"frequency_cm-1": 144, "symmetry": "B2u (∥ b)", "relative_intensity": 2, "raman_active": false, "kinetic_energy": "La 79%"}, {"frequency_cm-1": 150, "symmetry": "Au", "relative_intensity": null, "raman_active": false, "kinetic_energy": "O 62%, Sc 36%"}, {"frequency_cm-1": 150, "symmetry": "B1u (∥ c)", "relative_intensity": 5, "raman_active": false, "kinetic_energy": "O 50%, Ta 37%"}, {"frequency_cm-1": 165, "symmetry": "B3u (∥ a)", "relative_intensity": 0, "raman_active": false, "kinetic_energy": "Sc 64%"}, {"frequency_cm-1": 188, "symmetry": "B2u (∥ b)", "relative_intensity": 60, "raman_active": false, "kinetic_energy": "O 59%, Ta 24%"}, {"frequency_cm-1": 208, "symmetry": "B3u (∥ a)", "relative_intensity": 40, "raman_active": false, "kinetic_energy": "O 54%, Sc 36%"}, {"frequency_cm-1": 209, "symmetry": "B1u (∥ c)", "relative_intensity": 40, "raman_active": false, "kinetic_energy": "O 59%, Ta 26%"}, {"frequency_cm-1": 221, "symmetry": "B2g", "relative_intensity": null, "raman_active": true, "kinetic_energy": "O 100%"}, {"frequency_cm-1": 229, "symmetry": "B3u (∥ a)", "relative_intensity": 14, "raman_active": false, "kinetic_energy": "O 68%, Sc 32%"}, {"frequency_cm-1": 229, "symmetry": "B1g", "relative_intensity": null, "raman_active": true, "kinetic_energy": "O 100%"}, {"frequency_cm-1": 236, "symmetry": "B1u (∥ c)", "relative_intensity": 0, "raman_active": false, "kinetic_energy": "O 71%"}, {"frequency_cm-1": 249, "symmetry": "B2g", "relative_intensity": null, "raman_active": true, "kinetic_energy": "O 100%"}, {"frequency_cm-1": 263, "symmetry": "B2u (∥ b)", "relative_intensity": 21, "raman_active": false, "kinetic_energy": "O 97%"}, {"frequency_cm-1": 268, "symmetry": "B1u (∥ c)", "relative_intensity": 11, "raman_active": false, "kinetic_energy": "La 55%, O 38%"}, {"frequency_cm-1": 271, "symmetry": "Ag", "relative_intensity": null, "raman_active": true, "kinetic_energy": "O 100%"}, {"frequency_cm-1": 274, "symmetry": "B2u (∥ b)", "relative_intensity": 11, "raman_active": false, "kinetic_energy": "O 94%"}, {"frequency_cm-1": 279, "symmetry": "Au", "relative_intensity": null, "raman_active": false, "kinetic_energy": "O 92%"}, {"frequency_cm-1": 280, "symmetry": "B3g", "relative_intensity": null, "raman_active": true, "kinetic_energy": "O 100%"}, {"frequency_cm-1": 281, "symmetry": "B3u (∥ a)", "relative_intensity": 6, "raman_active": false, "kinetic_energy": "O 89%"}, {"frequency_cm-1": 287, "symmetry": "B1u (∥ c)", "relative_intensity": 47, "raman_active": false, "kinetic_energy": "Sc 38%, La 24%, Ta 19%"}, {"frequency_cm-1": 312, "symmetry": "B2u (∥ b)", "relative_intensity": 88, "raman_active": false, "kinetic_energy": "Sc 56%, O 34%", "motion": "stretches Sc–O"}, {"frequency_cm-1": 319, "symmetry": "Ag", "relative_intensity": null, "raman_active": true, "kinetic_energy": "O 100%"}, {"frequency_cm-1": 325, "symmetry": "B1g", "relative_intensity": null, "raman_active": true, "kinetic_energy": "O 100%"}, {"frequency_cm-1": 329, "symmetry": "B3u (∥ a)", "relative_intensity": 100, "raman_active": false, "kinetic_energy": "O 49%, Sc 23%, Ta 22%"}, {"frequency_cm-1": 330, "symmetry": "B3g", "relative_intensity": null, "raman_active": true, "kinetic_energy": "O 100%"}, {"frequency_cm-1": 331, "symmetry": "B1u (∥ c)", "relative_intensity": 74, "raman_active": false, "kinetic_energy": "O 47%, Sc 25%"}, {"frequency_cm-1": 349, "symmetry": "B2u (∥ b)", "relative_intensity": 8, "raman_active": false, "kinetic_energy": "O 89%"}, {"frequency_cm-1": 365, "symmetry": "B1u (∥ c)", "relative_intensity": 2, "raman_active": false, "kinetic_energy": "O 39%, Sc 34%, Ta 20%"}, {"frequency_cm-1": 366, "symmetry": "Au", "relative_intensity": null, "raman_active": false, "kinetic_energy": "Sc 46%, O 32%, Ta 16%", "motion": "stretches Sc–O"}, {"frequency_cm-1": 371, "symmetry": "B1u (∥ c)", "relative_intensity": 1, "raman_active": false, "kinetic_energy": "O 62%, Sc 31%"}, {"frequency_cm-1": 380, "symmetry": "B3u (∥ a)", "relative_intensity": 8, "raman_active": false, "kinetic_energy": "O 90%"}, {"frequency_cm-1": 383, "symmetry": "B1u (∥ c)", "relative_intensity": 2, "raman_active": false, "kinetic_energy": "O 84%"}, {"frequency_cm-1": 393, "symmetry": "B3g", "relative_intensity": null, "raman_active": true, "kinetic_energy": "O 100%"}, {"frequency_cm-1": 407, "symmetry": "Ag", "relative_intensity": null, "raman_active": true, "kinetic_energy": "O 100%"}, {"frequency_cm-1": 413, "symmetry": "B2g", "relative_intensity": null, "raman_active": true, "kinetic_energy": "O 100%"}, {"frequency_cm-1": 445, "symmetry": "B3u (∥ a)", "relative_intensity": 11, "raman_active": false, "kinetic_energy": "O 86%", "motion": "stretches Sc–O"}, {"frequency_cm-1": 480, "symmetry": "B2g", "relative_intensity": null, "raman_active": true, "kinetic_energy": "O 100%", "motion": "stretches Sc–O"}, {"frequency_cm-1": 484, "symmetry": "Ag", "relative_intensity": null, "raman_active": true, "kinetic_energy": "O 100%"}, {"frequency_cm-1": 501, "symmetry": "B1u (∥ c)", "relative_intensity": 30, "raman_active": false, "kinetic_energy": "O 90%", "motion": "stretches Ta–O"}, {"frequency_cm-1": 503, "symmetry": "B3g", "relative_intensity": null, "raman_active": true, "kinetic_energy": "O 100%"}, {"frequency_cm-1": 526, "symmetry": "Ag", "relative_intensity": null, "raman_active": true, "kinetic_energy": "O 100%"}, {"frequency_cm-1": 528, "symmetry": "B3u (∥ a)", "relative_intensity": 28, "raman_active": false, "kinetic_energy": "O 99%", "motion": "stretches Ta–O and Sc–O"}, {"frequency_cm-1": 529, "symmetry": "B2u (∥ b)", "relative_intensity": 12, "raman_active": false, "kinetic_energy": "O 87%", "motion": "stretches Ta–O"}, {"frequency_cm-1": 547, "symmetry": "B2g", "relative_intensity": null, "raman_active": true, "kinetic_energy": "O 100%"}, {"frequency_cm-1": 565, "symmetry": "Au", "relative_intensity": null, "raman_active": false, "kinetic_energy": "O 97%", "motion": "stretches Ta–O"}, {"frequency_cm-1": 569, "symmetry": "B1g", "relative_intensity": null, "raman_active": true, "kinetic_energy": "O 100%", "motion": "stretches Ta–O"}, {"frequency_cm-1": 601, "symmetry": "B2u (∥ b)", "relative_intensity": 13, "raman_active": false, "kinetic_energy": "O 99%", "motion": "stretches Ta–O"}, {"frequency_cm-1": 606, "symmetry": "B3g", "relative_intensity": null, "raman_active": true, "kinetic_energy": "O 100%", "motion": "stretches Ta–O"}, {"frequency_cm-1": 694, "symmetry": "B2g", "relative_intensity": null, "raman_active": true, "kinetic_energy": "O 100%", "motion": "stretches Ta–O and Sc–O"}, {"frequency_cm-1": 769, "symmetry": "Ag", "relative_intensity": null, "raman_active": true, "kinetic_energy": "O 100%", "motion": "stretches Ta–O"}, {"frequency_cm-1": 836, "symmetry": "B3g", "relative_intensity": null, "raman_active": true, "kinetic_energy": "O 100%", "motion": "stretches Ta–O"}]}, "ground_state": {"method": "r²SCAN", "program": "dft", "energy_above_hull_meV_per_atom": 0, "magnetic_order": "none"}, "notes_on_the_results": {"notes": ["The second strongest line, at 312 cm⁻¹, is 88% as strong as the strongest, so a small error could make them change places.", "The Born charges, as means over directions and each element's atoms, are 4.14 for La, 4.23 for Sc, 6.96 for Ta and −2.78 for O. A line's dipole needn't follow from the mean Born charges, since their principal values run from −4.90 to −1.61 for O."]}, "run_times": {"this_property": ["r²SCAN DFPT Γ-point phonons, permittivity and Born charges with their ground state (22 atoms, 3×3×3 k-mesh, further k-points of its own for the field's response): 99 s on 16 vCPUs (Intel Xeon)."]}}